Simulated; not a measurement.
{"formula": "LiBaBiS3", "space_group": "Pnma", "property": "band gap", "method": {"name": "HSE06, without phonons or spin–orbit coupling, but for the values that name the coupling", "program": "dft", "known_error": "In our tests on 56 compounds of Tl, Pb or Bi, HSE06 without spin–orbit coupling missed the measured gap by 0.5 eV on average, and was usually too wide."}, "notes": ["HSE06's band edges were sought on its k-mesh, at points where the ground state's bands lie at or near their edges, and where its own levels pointed to a narrower gap. So a place that symmetry doesn't fix is usually taken from those bands, and is only rough.", "The change that spin–orbit coupling makes to the gap is from HSE06 made self-consistent with it.", "In our tests on 16 gaps under 4 eV, HSE06 with the coupling was 0.2 eV narrower than measured on average, and it can be 1 eV narrower in an ionic crystal.", "Coordinates of k are in the reciprocal axes of the conventional cell."], "structure": {"cell": {"a": 10.474, "b": 4.16, "c": 13.619}, "sites": [["Li", "4c", 0.2456, 0.25, 0.2208], ["Ba", "4c", 0.2557, 0.25, 0.4959], ["Bi", "4c", 0.0045, 0.25, 0.7483], ["S", "4c", 0.0584, 0.25, 0.1159], ["S", "4c", 0.2528, 0.25, 0.8196], ["S", "4c", 0.4318, 0.25, 0.1145]], "relaxed_in": "r²SCAN", "starting_structure": "a guess, made by putting other elements into another crystal's structure, and relaxing or resizing it with learned potentials"}, "values": {"band_gap_eV": 2.13, "gap_type": "indirect", "valence_top_at": "near k = (0, 0.27, 0)", "conduction_bottom_at": "Γ", "least_direct_gap_eV": 2.34, "least_direct_gap_at": "near k = (0, 0.3, 0)", "band_gap_with_spin_orbit_eV": 1.28, "least_direct_gap_with_spin_orbit_eV": 1.63}, "ground_state": {"method": "r²SCAN", "program": "dft", "energy_above_hull_meV_per_atom": 0, "band_gap_eV": 1.85, "band_gap_with_spin_orbit_eV": 1.03, "magnetic_order": "none"}, "run_times": {"this_property": ["HSE06 single point with band energies (24 atoms, 24 k-points, bands at 6 k-points): 59 s on 32 vCPUs (Intel Xeon).", "HSE06 single point with band energies (24 atoms, 6 k-points, bands at 2 k-points): 13 s on 16 vCPUs (AMD EPYC).", "HSE06+SOC single point with band energies (24 atoms, 6 k-points, bands at 2 k-points): 38 s on 32 vCPUs (AMD EPYC).", "Together these used 55 vCPU-minutes."]}}